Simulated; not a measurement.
{"formula": "BaNi4Au8", "space_group": "I4/mmm", "property": "orbital make-up of the electronic states", "method": {"name": "r²SCAN, with Löwdin's projections of the states", "program": "our DFT code", "known_error": "In our tests on 61 crystals, our DFT code and VASP agreed within 0.05 eV on a centre and 1 point on a share nine times in ten, but another choice of orbitals often changes a share by 10 to 60% of itself, and typically moves a centre by 0.1 eV, or by 0.3 for an early metal's d and 0.7 for a metal's p."}, "notes": ["Our DFT code projects the states on free atoms' orbitals, made orthogonal by Löwdin's method, and our own script averages over energy, so counts and shares are approximate.", "A shell's centre is the mean energy of the middle 80% of its filled states, over all its element's atoms, and its marks are the means around their 10% and 90% points. Its count includes its share of the bonds, so a formally empty shell has one too.", "Energies are from the Fermi level, and states are counted down to −12 eV, or −17 for Ba 5p. A shell may have gaps between its marks, so its centre is a mean and needn't be a level. Weight in a distant band can pull a mark far out, and the centre too.", "Densities of states are of both spins, and are converged to about 5%, except beside narrow peaks and in dips. Those at the Fermi level are averaged over about 0.1 eV, so beside a steep edge they take in its tail.", "The rest of the states lies in shells that aren't named, such as most elements' outer s, or in no orbital, as between the atoms. Most metals' empty p shells aren't projected on, so their neighbours' counts and shares take in part of that weight.", "The empty d shell of Ba is projected on for the shares, and not for the counts.", "The d shell of Ba is wide enough to take in part of the neighbours' states, so its weight at the Fermi level can be too high.", "These states are calculated without spin–orbit coupling, which would split Au 5d and Ba 5p.", "The remaining notes are on the crystal's structure and ground state.", "r²SCAN can give a metal moments that are too large, or that the real one lacks, and can choose the wrong order."], "caution": "The crystal's structure or ground state is in some doubt; see the notes after the results.", "structure": {"cell": {"a": 9.175, "c": 5.282}, "sites": [["Ba", "2a", 0, 0, 0], ["Ni", "8f", 0.25, 0.25, 0.25], ["Au", "8i", 0.3414, 0, 0], ["Au", "8j", 0.2737, 0.5, 0]], "relaxed_in": "r²SCAN", "starting_structure": "a guess, made by putting other elements into a known structure and scaling its cell"}, "values": {"filled_shells": {"Ba 5p": {"electrons_per_atom": 6.0, "centre_eV": -12.96, "lower_mark_eV": -13.0, "upper_mark_eV": -10.9}, "Ni 3d": {"electrons_per_atom": 8.9, "centre_eV": -1.58, "lower_mark_eV": -3.6, "upper_mark_eV": -0.6}, "Au 5d": {"electrons_per_atom": 9.7, "centre_eV": -4.4, "lower_mark_eV": -6.0, "upper_mark_eV": -2.4}}, "states_at_the_fermi_level_per_eV_per_atom": 0.54, "mean_states_per_eV_per_atom_in_ranges_from_the_fermi_level": {"−1.5 to 0 eV": 1.21, "−0.3 to 0 eV": 0.62, "0 to 0.3 eV": 0.51, "0 to 1.5 eV": 0.38}, "shares_at_the_fermi_level_percent": {"Ni 3d": 58, "Au 5d": 11, "Ba 5d": 3, "the rest": 28}, "states_at_the_fermi_level_per_eV_per_atom_of_its_element": {"Ba 5d": 0.22, "Ni 3d": 1.01, "Au 5d": 0.098}}, "ground_state": {"method": "r²SCAN", "program": "our DFT code", "energy_above_hull_meV_per_atom": 114, "magnetic_order": "antiferromagnetic", "kind_of_order_is_decided_in_this_method": false}, "notes_on_the_results": {"notes": ["Within 1.5 eV of the Fermi level the density of states, per eV and atom and averaged over about 0.1 eV, is highest (2.11) at the lower end of that range. Within 1.5 eV of the Fermi level it is lowest (0.26) at +1.15 eV.", "The remaining notes are on the crystal's structure and ground state.", "The magnetic order is undecided, since the lowest states are too close to rank with confidence."]}, "run_times": {"this_property": ["Our DFT code, r²SCAN single point with density of states, 2 runs (26 atoms, 112 k-points, 637-point k-mesh for the density of states, spin-polarised): 23 min each on 16 vCPUs (Intel Xeon).", "Of these, the runs added for the analysis of the shells (methods run: r²SCAN) used 6.2 vCPU-hours.", "Of these, the runs added for the analysis of the Fermi level (methods run: r²SCAN) used 6.1 vCPU-hours.", "A calculation may also rest on runs that weren't added for it."]}}